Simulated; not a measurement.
{"formula": "CaHf2N3", "space_group": "Immm", "property": "plasma frequency and Fermi velocity", "method": {"name": "r²SCAN", "program": "The DFT code and BoltzTraP2 26.3.1", "known_error": "In our tests on 28 metals, its plasma frequencies missed the measured ones by 13% in the median and were mostly too high, most of all in the magnets Fe and FeSn, at 1.7 and 2.6 times the measured."}, "notes": ["BoltzTraP2 interpolated the bands from 408 irreducible k-points. The sums over the Fermi surface are at 300 K, without spin–orbit coupling. The plasma frequency is Drude's, unscreened. All electrons are taken to have one mean free path λ, which isn't calculated. Correlations that make electrons heavier are left out."], "structure": {"cell": {"a": 3.475, "b": 4.405, "c": 11.01}, "sites": [["Ca", "2a", 0, 0, 0], ["Hf", "4i", 0, 0, 0.3143], ["N", "2c", 0.5, 0.5, 0], ["N", "4j", 0.5, 0, 0.1999]], "relaxed_in": "r²SCAN", "starting_structure": "a guess, made by putting other elements into a known structure and scaling its cell"}, "values": {"plasma_frequency_eV": 3.09, "rms_fermi_velocity_1e5_m_per_s": 4.14, "resistivity_times_mean_free_path_1e-16_ohm_m2": 24.5, "lowest_plasma_frequency_eV": 2.54, "highest_plasma_frequency_eV": 3.89, "resistivity_times_mean_free_path_along_best_axis_1e-16_ohm_m2": 15.4, "resistivity_times_mean_free_path_along_worst_axis_1e-16_ohm_m2": 36.7}, "ground_state": {"method": "r²SCAN", "program": "dft", "energy_above_hull_meV_per_atom": 197, "magnetic_order": "none"}, "notes_on_the_results": {"notes": ["The plasma frequency is 3.89 eV along a, 2.66 along b and 2.54 along c, with a root mean square of 3.09. On their own k-mesh, these sums have 0.30 states per eV and atom at the Fermi level.", "The resistivity times λ is 15.4 × 10⁻¹⁶ Ω m² along a, 33.2 along c and 36.7 along b, with a harmonic mean of 24.5.", "The remaining notes are on the crystal's structure and ground state.", "The crystal lies 197 meV per atom above another structure of this formula, one from our own calculations in space group P-3m1."]}, "run_times": {"this_property": ["r²SCAN single point with band energies, 2 runs (6 atoms, 540 k-points): 22 s (bands at 166 k-points) and 77 s (bands at 320 k-points) on 4 vCPUs (Intel Xeon).", "r²SCAN single point with band energies (6 atoms, 540 k-points, bands at 408 k-points): 8 s on 16 vCPUs (Intel Xeon).", "BoltzTraP2, band interpolation and Boltzmann transport, 2 runs (6 atoms, 2 bands): 4 s (166 irreducible k-points) and 4 s (408 irreducible k-points) on 4 vCPUs (AMD EPYC).", "Together these used 9.3 vCPU-minutes."]}}